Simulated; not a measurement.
{"reaction": "WCl5 + SiH(OSiH3)3 → WHCl4 + SiCl(OSiH3)3", "site": "SiH(OSiH3)3 stands for a hydride. The surface is silica.", "what": "Exchange. It breaks W–Cl and Si–H, and makes W–H and Si–Cl.", "about": "In area-selective deposition, unwanted growth often starts at a few sites or flaws of the surface that should stay bare. This is one first reaction at such a site, of a precursor, a fragment of one, an inhibitor, a co-reactant or a by-product. The second reactant is a small molecule that stands for one site of a surface, and its other groups only cap the bonds that would go on into the solid. It's free in the gas, so it lacks the solid's stiffness, crowding and neighbouring sites, and a cap that bends round and binds can set a value or a trend. Each molecule is taken as a monomer, though some dimerise, as many of Al's do. The entropies and rates are those of two free molecules, so they don't give a chance of sticking to a surface. The reaction was listed by rule, so the same pair may react faster in another way, and its molecules may never have been made. A complex may be held by a cap, and needn't be the lowest. Formulas show which atoms were joined at the start, and no multiple bonds.", "method": {"program": "PySCF 2.15.1, in Gaussian basis sets with density fitting. Elements beyond Kr have scalar-relativistic core potentials, and lighter ones no relativity.", "search": "The learned potential OrbMol-v2 searched each molecule's shapes, conformers and spins. It sought the path from random guesses with the bonds half made, and by drawing the free molecules together, and followed each saddle down on both sides. Isomers of one complex are taken to interconvert freely.", "structures": "The lowest few forms of each molecule and the lowest path's saddles were relaxed in ωB97X-D3(BJ), in def2-TZVP with def2-SVP on C and H. So were that path's intermediates, and the reactants' complex and the deepest one where the potential binds them by over 34 kJ/mol, in one whole spin. That functional also gave the harmonic vibrations (by finite differences), the dipoles, the Mayer bond orders and the Hirshfeld charges, whose free atoms are spherical, spin-restricted Hartree–Fock ones.", "energies": "Single points on those structures in def2-TZVPD, with no counterpoise correction. ωB97M-V is the main method, and each molecule has the spin that is lowest in it. Open shells are unrestricted, and so is a singlet saddle, pair's complex or molecule with a partly filled d shell, where ωB97X-D3(BJ) finds that lower. Those states were tested for stability only in that functional, from which the others start. The d⁰ molecules of Cr, Ru and Os were tested too, unless a doubt says otherwise, but are taken as open shells only where all four functionals prefer that by 8 kJ/mol or more, since exact exchange favours it. Other singlet molecules are restricted and untested. r²SCAN has no exact exchange, and usually puts barriers too low. Spin–orbit coupling is left out, but for the levels of free O, OH and halogen atoms, which are from separate first-order PBE0 runs in our DFT code.", "CCSD(T)": "On restricted Hartree–Fock orbitals with a frozen core, in def2-TZVPP, plus MP2's change on going to def2-QZVPP. It isn't extrapolated to a complete basis. Transition metals' outer s and p shells, and the d shells of Ga to Br and In to I, are correlated in these valence bases with no counterpoise correction, which overbinds their saddles and complexes (by up to 26 kJ/mol, or 39%, in a few tests in MP2).", "thermal_terms": "Ideal gases at 1 bar, of rigid rotors with unscaled harmonic vibrations, each in one conformer. The entropy of modes under about 100 cm⁻¹ is damped by Grimme's formula. All the methods share these terms.", "rates": "Transition-state theory from the free reactants over each saddle, with Eckart's tunnelling. That is in series with their meeting, as hard spheres 5 Å across, and with the products' parting, by detailed balance with such a meeting (or for a single product, with its falling apart at kT/h). They're forward rates, in the limit of high pressure, with any complex in a steady state. An error of 10 kJ/mol changes one eightfold at 300 °C. The shared entropies' error can be tenfold too, and isn't in the spread."}, "known_errors": ["Against measurements on small molecules, ωB97M-V missed three of our five marks. Its reaction enthalpies are off by 7 kJ/mol on average (8%) in 27 cases with no transition metal, which passed, and by 20 (24%) in 14 with one, which missed. Its 16 rates of abstraction are off threefold on average, which passed. Its 12 other rates are off twentyfold, and their changes between like cases by 106%, which missed. The worst are its only two of transition metals: Ti(NMe2)4 with NH3 is ten million times too slow, for no known reason, and Fe(CO)4 with H2, which changes spin, 20,000 times too fast. Its 20 activation energies are off by 7 kJ/mol (42%), which missed. In that order CCSD(T), which lacks that Ti case, is off by 6%, 16%, elevenfold, eightfold and 21%. Four more cases have no calculated rate. Nearly all the rates are of silanes and germanes, and none is of Mo, W, Ru, Rh or Ir, nor of an exchange between centres, a silylation, an addition to an oxo or a transfer of O.", "In 47 random cases with a rate, most of them small, a separate search from other random starts gave one over ten times higher in 1 (2%), by 300,000 times, and over ten times lower in 2.", "DFT refines only the potential's lowest saddle for a stage, unless that fails. ", "No site's model was checked against a measurement on a surface. So a small difference between two sites may be chance."], "molecules": {"WCl5": {"spin": "doublet", "reacting_bonds": ["W–Cl 2.30 Å, order 1.10"], "charges_e": ["W +0.51"], "dipole_D": 0.77, "symmetry_number": 6}, "SiH(OSiH3)3": {"spin": "singlet", "reacting_bonds": ["Si–H 1.47 Å, order 0.97"], "charges_e": ["Si +0.56"], "dipole_D": 0.9, "symmetry_number": 3}, "WHCl4": {"spin": "doublet", "reacting_bonds": ["W–H 1.68 Å, order 0.93"], "charges_e": ["W +0.49"], "dipole_D": 1.07, "symmetry_number": 1}, "SiCl(OSiH3)3": {"spin": "singlet", "reacting_bonds": ["Si–Cl 2.06 Å, order 1.12"], "charges_e": ["Si +0.57"], "dipole_D": 0.12, "symmetry_number": 3}}, "reaction_enthalpy_at_298_K_kJ_mol": {"ωB97M-V": -26.4, "PW6B95-D3(BJ)": -13.0, "PBE0-D3(BJ)": -19.4, "r²SCAN-D4": -15.1, "CCSD(T)": -20.8, "range": "13.4 kJ/mol, 71% of their mean size", "signs": "agree"}, "of_which_zero_point_kJ_mol": -1.4, "reaction_entropy_at_298_K_J_mol_K": 31.0, "ωB97M-V_reaction_free_energy_at_1_bar_kJ_mol": {"100 °C": -37.5, "200 °C": -39.8, "300 °C": -42.1, "400 °C": -44.2}, "paths": [{"whole_spin": "doublet", "tries": 224, "path": "The lowest found. A lower one may exist.", "stages": [{"saddle_between": "the reactants' complex and the products' complex, by descents on the potential, whose saddle is like this one", "imaginary_mode_cm-1": "105i", "enthalpy_over_the_free_reactants_at_298_K_kJ_mol": {"ωB97M-V": 34.4, "PW6B95-D3(BJ)": 28.3, "PBE0-D3(BJ)": 30.1, "r²SCAN-D4": 40.8, "range": "12.5 kJ/mol, 37% of their mean size", "signs": "agree"}, "of_which_zero_point_kJ_mol": 4.3, "entropy_at_298_K_J_mol_K": -200.2, "parting": ["W–Cl 2.50 Å, order 0.51", "Si–H 1.77 Å, order 0.27"], "forming": ["W–H 1.74 Å, order 0.62", "Si–Cl 2.36 Å, order 0.61"], "other_bonds_between_the_two": ["W–Si 3.16 Å, order 0.15"], "charge_on_the_first_reactants_atoms_e": 0.05, "spin_on_them": 1.0, "structure_Å": "W 0.00 0.00 0.00; Cl -0.66 -2.14 -0.02; Cl 1.13 -0.71 2.12; Cl -1.67 1.00 1.19; Cl -0.79 0.97 -1.87; Cl 2.07 -0.15 -1.01; Si 0.87 1.62 4.49; H 0.93 2.81 5.37; H -0.53 1.19 4.29; H 1.66 0.51 5.10; O 1.55 2.05 3.05; Si 2.24 1.35 1.78; H 0.79 1.34 0.77; O 3.65 0.62 2.04; Si 4.38 -0.84 2.25; H 5.84 -0.57 2.35; H 4.10 -1.72 1.10; H 3.90 -1.47 3.50; O 2.58 2.52 0.73; Si 3.63 2.84 -0.51; H 2.86 2.93 -1.77; H 4.66 1.78 -0.61; H 4.27 4.15 -0.22"}], "lowest_complexes_found": [{"what": "the reactants' complex", "enthalpy_over_the_free_reactants_at_298_K_kJ_mol": {"ωB97M-V": -56.0, "PW6B95-D3(BJ)": -59.4, "PBE0-D3(BJ)": -51.4, "r²SCAN-D4": -44.4, "range": "15.0 kJ/mol, 28% of their mean size", "signs": "agree"}, "entropy_at_298_K_J_mol_K": -198.6, "parting": ["W–Cl 2.33 Å, order 1.00", "Si–H 1.46 Å, order 0.99"], "forming": ["W–H 3.50 Å, order 0.00", "Si–Cl 3.24 Å, order 0.07"], "other_bonds_between_the_two": ["W–O 2.22 Å, order 0.31"], "charge_on_the_first_reactants_atoms_e": -0.04, "spin_on_them": 0.97}]}], "rates": {"°C": [100, 200, 300, 400], "log10_rate_constant_cm3_per_molecule_and_s": {"ωB97M-V": [-21.7, -20.5, -19.6, -19.0], "PW6B95-D3(BJ)": [-20.8, -19.8, -19.1, -18.5], "PBE0-D3(BJ)": [-21.1, -20.0, -19.2, -18.7], "r²SCAN-D4": [-22.6, -21.2, -20.2, -19.5], "range": [1.8, 1.4, 1.1, 1.0]}, "ωB97M-V_log10_chance_per_collision": [-12.0, -10.8, -10.0, -9.4], "ωB97M-V_limited_at_300_°C_by": "a saddle", "ωB97M-V_tunnelling_factor_at_the_highest_saddle": [1.0, 1.0, 1.0, 1.0]}, "doubts": ["An open 5d shell has strong spin–orbit coupling, which is left out, and can move these energies by tens of kJ/mol."], "run_times": ["search over shapes, conformers and spins, with the learned potential OrbMol-v2, 4 runs (6 to 17 atoms): 18 to 73 s each on 4 vCPUs (AMD EPYC, Intel Xeon).", "ωB97X-D3(BJ) relaxations and vibrations, and single points in four functionals, in PySCF, 3 runs (6 to 17 atoms): 846 to 1,793 s each on 16 vCPUs (AMD EPYC).", "ωB97X-D3(BJ) relaxations and vibrations, and single points in four functionals, in PySCF (17 atoms): 1,118 s on 8 vCPUs (AMD EPYC).", "search for a reaction's path, with the learned potential OrbMol-v2, 2 runs (23 atoms): 1,023 to 1,257 s each on 16 vCPUs (AMD EPYC).", "ωB97X-D3(BJ) saddle search and vibrations, and single points in four functionals, in PySCF (23 atoms): 8,310 s on 32 vCPUs (AMD EPYC).", "ωB97X-D3(BJ) relaxation of a complex, its vibrations, and single points in four functionals, in PySCF (23 atoms): 11,467 s on 32 vCPUs (AMD EPYC).", "CCSD(T) in a triple-zeta basis, and MP2 in that and a quadruple-zeta one, in PySCF, 3 runs (6 to 17 atoms): 1,438 to 5,439 s each on 16 vCPUs (AMD EPYC).", "CCSD(T) in a triple-zeta basis, and MP2 in that and a quadruple-zeta one, in PySCF (17 atoms): 2,468 s on 32 vCPUs (AMD EPYC)."]}